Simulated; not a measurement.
{"formula": "K2SbF6", "space_group": "P4_2/mnm", "property": "effective masses", "method": {"name": "r²SCAN without spin–orbit coupling or phonons, as the bare bands' conductivity masses, averaged over each edge's carriers at 300 K", "program": "The DFT code and BoltzTraP2 26.3.1"}, "notes": ["A carrier's mass is the harmonic mean over directions.", "The distance to the next band is the least at one k-point, among the states within 0.1 eV of the edge.", "The masses are averaged over magnetic domains.", "The moments are held in their order, which a real crystal may have lost at 300 K. Another order, even of nearly the same energy, can halve or double a heavy mass.", "The remaining notes are on the crystal's structure and ground state.", "r²SCAN can choose the wrong magnetic order, or give one to a crystal that really has none."], "caution": "Some of these results are doubtful; see the notes after them.", "values": {"electron_mass_mₑ": 5.2, "electron_masses_by_direction_mₑ": {"in the ab plane": 5.3, "along c": 4.9}, "electron_density_of_states_mass_mₑ": 4.6, "effective_density_of_conduction_states_at_300_K_per_cm3": 2.5e+20, "distance_to_the_next_conduction_band_of_its_spin_eV": 0.0, "hole_mass_mₑ": 8.7, "hole_masses_by_direction_mₑ": {"in the ab plane": 7.8, "along c": 12}, "hole_density_of_states_mass_mₑ": 9.7, "effective_density_of_valence_states_at_300_K_per_cm3": 7.6e+20, "distance_to_the_next_valence_band_of_its_spin_eV": 0.0}, "structure": {"cell": {"a": 5.586, "c": 11.382}, "sites": [["K", "4e", 0, 0, 0.3365], ["Sb", "2a", 0, 0, 0], ["F", "4f", 0.2582, 0.2582, 0], ["F", "8j", 0.3253, 0.3253, 0.3676]], "relaxed_in": "r²SCAN", "starting_structure": "a guess, made by putting other elements into a known structure and scaling its cell"}, "ground_state": {"method": "r²SCAN", "program": "dft", "energy_above_hull_meV_per_atom": 113, "magnetic_order": "antiferromagnetic", "kind_of_order_is_decided_in_this_method": false}, "notes_on_the_results": {"notes": ["The gap of these bands, 0.59 eV, is well under HSE06's, 1.48, so their edges may be other states than the real ones, or have other shapes.", "The magnetic cell is twice as large as the crystal's primitive cell. That folds the bands, so the next band can be the same one, brought from another wavevector.", "The remaining notes are on the crystal's structure and ground state.", "The magnetic order is undecided, since the lowest states are too close to rank with confidence.", "The gap depends on the order: in r²SCAN and on the same k-points, another state, with a net moment of 1.0 μB per formula unit, has a gap that is 0.26 eV narrower.", "Where a spin is spread over several atoms, as here, the gap in r²SCAN was typically about half of HSE06's in our tests.", "By the formula's charges, its Sb has a partly filled s shell, so in the real crystal those ions may split into two valences, and have no moments. In our tests the lowest forms of BaBiO₃, SrBiO₃ and BiO₂ had two Bi sites and no moments."], "on_the_method": {"known_error": "We have no test on magnets or on bands as narrow as its electrons' and holes', whose masses depend strongly on the functional, and whose real carriers often hop as small polarons."}}, "run_times": {"this_property": ["r²SCAN single point with band energies, 6 runs (36 atoms, 64 k-points, spin-polarised): from 36 s (bands at 1 k-point) to 4.7 min (bands at 320 k-points) on 16 vCPUs (Intel Xeon), summing to 16 min.", "BoltzTraP2, band interpolation and Boltzmann transport (36 atoms, 8 bands, 218 irreducible k-points): 3 s on 4 vCPUs (Intel Xeon).", "Together these used 4.3 vCPU-hours."]}}